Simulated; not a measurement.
{"series": "Local modes of Si_Hf–Y_Hf(-1) across hosts", "what_changes": "the host", "about": "These values are gathered from the members' own records, and the series may have further members that aren't given here. A pair of members is compared in the methods that have both. The methods disagree on it if two put it in opposite orders, each by more than any stated margin, and it's otherwise too close to tell if one is within that margin. Signs are counted likewise. A percentage is null where the mean size is within the margin. Agreement between methods doesn't show that they're right.", "quantities": [{"quantity": "the harmonic wavenumber of the highest local vibrational mode of the defect's light atoms and their neighbours, in cm⁻¹", "methods_and_checks": ["Plane-wave PAW DFT in VASP, by finite displacements, in cells of 64 to 224 sites. Each method relaxes the defect itself, on one fixed lattice. A mode counts as local only outside the host's phonon bands, so a defect with none may still vibrate faster than one whose mode lies in a gap between them. Another method's value is for the mode that is highest in r²SCAN, though it may not be that method's own highest. It's r²SCAN's value times their ratio, which may be from a smaller cell or fewer k-points. A small v is a vacancy. For modes of heavier atoms, r²SCAN passed a check against 45 measured lines in semiconductors, with none in an oxide. It found no mode for one. Its harmonic values of the rest were 2.0% off on average and 9% at worst, and its changes between defects in one host were 8% off, with the right sign in 269 of the 270 that were over 3%. HSE06 was about 2% off, and PBEsol and RPBE 3 to 4% too low."], "members": [{"member": "hafnon, HfSiO₄", "note": "In r²SCAN it lies in the gap between the host's phonon bands, from 681 to 877 cm⁻¹. It's mostly a motion of the atoms about the light ones.", "r²SCAN": 736.0, "HSE06": 755.0, "PBEsol": 687.0, "RPBE": 687.0}, {"member": "monoclinic HfO₂", "note": "In r²SCAN it lies 13% above the host's phonon bands. The light atom with the largest share is Si (36%), which is nearest to O at 1.63 Å and O at 1.64 Å. Its form may be metastable in r²SCAN.", "r²SCAN": 929.0, "HSE06": 939.0, "PBEsol": 895.0, "RPBE": 898.0}, {"member": "polar orthorhombic HfO₂", "note": "In r²SCAN it lies 7% above the host's phonon bands. The light atom with the largest share is Si (13%), which is nearest to O at 1.68 Å and O at 1.68 Å.", "r²SCAN": 841.0, "HSE06": 847.0}], "agreement": {"margin": 10.0, "all methods": {"on_each_member's_sign": {"agree": 3, "disagree": 0}, "on_each_pair's_order": {"agree": 3, "disagree": 0}}, "HSE06 against r²SCAN": {"on_each_member's_sign": {"agree": 3, "disagree": 0}, "on_each_pair's_order": {"agree": 3, "disagree": 0}, "mean_difference": 11.7, "mean_absolute_difference_as_percent_of_the_mean_size": 1.4, "mean_absolute_difference_in_changes_between_members_as_percent_of_their_mean_size": 6.7}, "PBEsol against r²SCAN": {"on_each_member's_sign": {"agree": 2, "disagree": 0}, "on_each_pair's_order": {"agree": 1, "disagree": 0}, "mean_difference": -41.5, "mean_absolute_difference_as_percent_of_the_mean_size": 5.0, "mean_absolute_difference_in_changes_between_members_as_percent_of_their_mean_size": 7.8}, "RPBE against r²SCAN": {"on_each_member's_sign": {"agree": 2, "disagree": 0}, "on_each_pair's_order": {"agree": 1, "disagree": 0}, "mean_difference": -40.0, "mean_absolute_difference_as_percent_of_the_mean_size": 4.8, "mean_absolute_difference_in_changes_between_members_as_percent_of_their_mean_size": 9.3}}}]}